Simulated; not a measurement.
{"film": "amorphous InGaZnO₄ of low density (4.75 g/cm³)", "defect": "an added H₂ molecule", "series": "H₂ molecules in amorphous InGaZnO₄ of low density (4.75 g/cm³), from site to site", "method": "Plane-wave PAW DFT in our DFT code, at the one k-point (¼, ¼, ¼) and at the film's own fixed lattice. r²SCAN found the structures, with the middle of a smooth cutoff at 330 eV in the searches and then at 540 eV. HSE06, DD-PBE0 and HISS are single points at those structures, at 510 eV. DD-PBE0 has 1/ε∞ = 0.337 of exact exchange, by the film's calculated ε∞, and HISS is a double range-separated hybrid. An even number of electrons was relaxed without spin, and then tested for a lower magnetic state in r²SCAN, but in the hybrids only at saddles with a narrow gap. \"HSE06, relaxed\" is no single point, but has each structure converged again in HSE06. At each charge DFT relaxed starting structures about the site, and for a full shell that stayed there a learned potential proposed more. The lowest form at the site was taken, which needn't be the lowest in the cell. Where hops were searched, it then settled, step by step, into any lower minimum that it reaches with its electrons kept, either over less than 0.2 eV or, if that minimum is no hop away, by a way no higher than its lowest hop. Values are for the settled form unless they say otherwise. Only intact H₂ was searched, and a split pair may lie lower. Its turning is treated as a harmonic vibration, which is crude in a wide void. A hop moves an O or H by over 1.5 Å to another site, or changes what an H is bonded to. It keeps any trapped electrons at every minimum and saddle on its way, and in r²SCAN has a barrier back of at least 0.15 eV. Its barrier is r²SCAN's highest saddle over the start, with no zero-point energy or correction for images. Where it has several, those within 0.1 eV of that one were tested too, and some lower ones, as where its prefactor is large. Its rate adds the waiting time over any of them that lengthens the wait by a quarter or more in some method. An untested one may still be the slowest. A rate is along that one way, and counts no time in any minimum but the start. A hop's end may fall further. A single hop may be undone, so these aren't the activation energies of diffusion. Climbing-image nudged elastic bands (NEBs) ran towards the likeliest neighbouring minima. A saddle was sought at each hump, and any that converged was relaxed down both sides, until saddles, or NEBs with no hump, joined the two ends, or a few rounds had run. The lowest hops found are given, with each sort of end in turn. Rates are from harmonic transition-state theory with quantum modes and no thermal expansion, times Skodje and Truhlar's tunnelling factor for a parabolic barrier. A prefactor is one saddle's rate divided by exp(−barrier/kT), so it includes the zero-point energy, which the barrier leaves out. Every method's rate has r²SCAN's prefactor, in which any other mode within 15 cm⁻¹ of zero counts as 15. The modes are the whole cell's, at the lower cutoff. Structures and charges are r²SCAN's. In, Ga and Zn count as bonded to O within 2.65, 2.35 and 2.5 Å, and to H within 2.45, 2.2 and 2.25. A bond to O is broken or made if it passes that by 0.15 Å on both sides. Coordinates are in Å from the O, the vacant site, the H or the middle of two H.", "film's_making": "The film is modelled by 8 cubic, periodic and stoichiometric cells of 168 atoms, with no surface and no hydrogen of their own. A learned potential cooled each from a melt, at 10 K/ps from 1,900 to 700 K, in a swollen box that it then released, which left it less dense, with wider voids. r²SCAN relaxed the cells to zero pressure, though a cube keeps a shear stress of about 1 GPa, and aged them: it put a vacancy (neutral, and +2) or a proton at each O, or a hydride beside each metal atom, relaxed, undid that and relaxed again, and kept any form that was over 0.04 eV lower with no O–O or metal–metal bond. A wider search can still find lower ones. A sputtered or ALD film isn't made so, and its structure may differ.", "known_errors": "At 34 sites r²SCAN's search was repeated with twice the effort and another seed. Of their 50 lowest barriers, 37 stayed within 0.05 eV. The rest moved by a median of 24%, and three several-fold, mostly as the defect began in another form. At the full cutoff and with opposite finite differences, 12 hops' r²SCAN prefactors moved by 0.08 of a decade (root mean square; 20%), but the harmonic approximation itself wasn't tested. Converged again in cells eight times as large, in r²SCAN at the lower cutoff, 61 barriers moved by 0.10 eV (root mean square; 12% of their mean), and most where the defect rearranges the film widely. Nine more had saddles whose filled level lay over r²SCAN's conduction edge or within 0.3 eV of it, and at least four of those ionised. Even with their electrons kept at the defect, the nine fell by 25% on average (17% in HSE06 at those structures), and two by over 75%. At the same structures, 31 r²SCAN barriers differed in VASP by 0.05 eV (root mean square; 6%). Against the RPA at the same structures, 36 barriers of defects with H were on average 12% lower in r²SCAN, and 7 to 8% in HSE06 and DD-PBE0, while HISS's scattered by 12%. For 24 of bare vacancies, the root mean square difference was 5% in HSE06 and DD-PBE0, 10% in r²SCAN and 14% in HISS.", "lab_check": "We found no measured barrier or rate that is known to be this defect's, so these values are unchecked. Models of films' anneals and transistors' drift that were built on like calculations have missed their tests against measurements.", "cell": {"atoms": "In24 Ga24 Zn24 O96", "side_Å": 13.84, "film's_density_g/cm³": 4.75}, "site": "cell 6, site 136, an O that was chosen beside its cell's widest void", "charges": [{"charge": "0", "start": {"hydrogen_is": "H₂", "hydrogen": [{"nearest_O_Å": 3.238, "other_H_Å": 0.753, "Bader_charge_e": -0.01}, {"nearest_O_Å": 2.733, "other_H_Å": 0.753, "Bader_charge_e": 0.03}]}, "search": "198 relaxations at neighbouring places, 163 NEBs and 164 saddles", "ionising": "It can give electrons to the conduction band, as it becomes two hydroxyls. In r²SCAN the lowest such way found has its top 1.78 eV over the start. That is only an upper bound, and has no rate, since the band lies well over its true edge at this k-point.", "hops": [{"hop": "from H₂ to one H on metal and a hydroxyl", "saddles_on_the_way": 1, "H_moves_Å": [0.43, 2.2], "film's_change": {"furthest_move": "O by 0.53 Å", "move_over_0.5_Å": "1 O", "bonds_made": "1 Zn–O"}, "saddle": {"its_unstable_mode_moves_most": "H", "hydrogen": [{"nearest_O_Å": 2.363, "its_metals": "Zn at 1.80 Å (3 O)", "other_H_Å": 0.899, "Bader_charge_e": -0.33}, {"nearest_O_Å": 1.466, "other_H_Å": 0.899, "Bader_charge_e": 0.33}], "atoms_within_3.5_Å_of_the_moving_H_xyz": "H 0.00 0.00 0.00; H 0.38 -0.80 0.13; O -0.53 1.34 -0.26; Zn 0.63 -1.74 -1.39; Ga -0.83 1.05 -2.06; O -0.45 -0.69 -2.48; Zn -0.51 1.15 2.68; In 1.20 2.70 0.89; O 1.37 1.39 2.52; O 2.35 2.18 -0.79", "imaginary_wavenumber_cm⁻¹": 548}, "end": {"hydrogen_is": "one H on metal and a hydroxyl", "hydrogen": [{"nearest_O_Å": 2.925, "its_metals": "Zn at 1.55 Å (3 O)", "other_H_Å": 2.924, "Bader_charge_e": -0.38}, {"nearest_O_Å": 0.969, "next_O_Å": 2.61, "between_those_O_Å": 2.86, "nearest_O's_metals": "Ga at 1.88 Å (4 O), In at 2.29 Å (6 O)", "other_H_Å": 2.924, "Bader_charge_e": 0.59}]}, "end_over_the_start_eV": {"r²SCAN": -0.52, "HSE06": -0.55, "DD-PBE0": -0.55, "HISS": -0.52, "HSE06, relaxed": -0.55}, "barrier_eV": {"r²SCAN": 0.28, "HSE06": 0.3, "DD-PBE0": 0.35, "HISS": 0.41, "HSE06, relaxed": 0.3}, "barrier's_range_across_methods": {"eV": 0.13, "percent_of_their_mean": 39}, "zero-point_change_eV": -0.01, "rates": {"100 °C": {"prefactor_THz": 1.8, "log10_of_the_rate_per_second": {"r²SCAN": 8.5, "HSE06": 8.2, "DD-PBE0": 7.5, "HISS": 6.7, "HSE06, relaxed": 8.1}, "range_in_decades": 1.7, "H's_rate_over_D's": 1.9}, "250 °C": {"prefactor_THz": 1.0, "log10_of_the_rate_per_second": {"r²SCAN": 9.3, "HSE06": 9.1, "DD-PBE0": 8.6, "HISS": 8.1, "HSE06, relaxed": 9.1}, "range_in_decades": 1.2, "H's_rate_over_D's": 1.9}, "400 °C": {"prefactor_THz": 0.74, "log10_of_the_rate_per_second": {"r²SCAN": 9.8, "HSE06": 9.6, "DD-PBE0": 9.2, "HISS": 8.8, "HSE06, relaxed": 9.6}, "range_in_decades": 1.0, "H's_rate_over_D's": 1.8}}}, {"hop": "from H₂ to one H on metal and a hydroxyl", "saddles_on_the_way": 2, "H_moves_Å": [8.54, 6.26], "film's_change": {"furthest_move": "Zn by 0.65 Å", "move_over_0.5_Å": "1 Zn"}, "saddle": {"its_unstable_mode_moves_most": "H", "hydrogen": [{"nearest_O_Å": 2.323, "its_metals": "Zn at 1.94 Å (3 O)", "other_H_Å": 0.909, "Bader_charge_e": -0.35}, {"nearest_O_Å": 1.426, "next_O_Å": 3.04, "between_those_O_Å": 3.17, "nearest_O's_metals": "Zn at 1.98 Å (4 O), Zn at 1.99 Å (4 O), In at 2.26 Å (5 O)", "other_H_Å": 0.909, "Bader_charge_e": 0.33}], "atoms_within_3.5_Å_of_the_moving_H_xyz": "H 0.00 0.00 0.00; H 0.01 -0.24 0.88; O 0.01 0.65 -1.27; Zn 1.29 2.04 -0.61; Zn -1.71 1.61 -1.25; Zn -0.27 -0.76 2.73; O -2.08 2.15 0.58; Zn -0.61 2.47 1.68; O 2.69 1.56 0.79; Zn 2.38 0.65 2.48", "imaginary_wavenumber_cm⁻¹": 493}, "end": {"hydrogen_is": "one H on metal and a hydroxyl", "hydrogen": [{"nearest_O_Å": 2.681, "its_metals": "Zn at 1.65 Å (3 O), Zn at 1.98 Å (4 O)", "other_H_Å": 2.386, "Bader_charge_e": -0.46}, {"nearest_O_Å": 0.965, "next_O_Å": 3.44, "between_those_O_Å": 3.25, "nearest_O's_metals": "Zn at 2.06 Å (4 O), Zn at 2.13 Å (4 O), In at 2.33 Å (5 O)", "other_H_Å": 2.386, "Bader_charge_e": 0.58}]}, "end_over_the_start_eV": {"r²SCAN": -0.61, "HSE06": -0.68, "DD-PBE0": -0.75, "HISS": -0.76, "HSE06, relaxed": -0.68}, "barrier_eV": {"r²SCAN": 0.3, "HSE06": 0.37, "DD-PBE0": 0.42, "HISS": 0.46, "HSE06, relaxed": 0.38}, "barrier's_range_across_methods": {"eV": 0.16, "percent_of_their_mean": 41}, "zero-point_change_eV": -0.02, "rates": {"100 °C": {"prefactor_THz": 0.52, "log10_of_the_rate_per_second": {"r²SCAN": 7.6, "HSE06": 6.7, "DD-PBE0": 6.1, "HISS": 5.5, "HSE06, relaxed": 6.6}, "range_in_decades": 2.1, "H's_rate_over_D's": 2.1}, "250 °C": {"prefactor_THz": 0.27, "log10_of_the_rate_per_second": {"r²SCAN": 8.5, "HSE06": 7.8, "DD-PBE0": 7.4, "HISS": 7.0, "HSE06, relaxed": 7.8}, "range_in_decades": 1.5, "H's_rate_over_D's": 1.9}, "400 °C": {"prefactor_THz": 0.18, "log10_of_the_rate_per_second": {"r²SCAN": 9.0, "HSE06": 8.4, "DD-PBE0": 8.1, "HISS": 7.8, "HSE06, relaxed": 8.4}, "range_in_decades": 1.2, "H's_rate_over_D's": 1.8}}}, {"hop": "H₂ moves to another place", "saddles_on_the_way": 4, "H_moves_Å": [11.37, 12.19], "film's_change": {"furthest_move": "O by 1.26 Å", "move_over_0.5_Å": "1 O and 1 Zn", "bonds_broken": "1 In–O and 1 Zn–O"}, "saddle": {"its_unstable_mode_moves_most": "H", "hydrogen": [{"nearest_O_Å": 1.875, "other_H_Å": 0.765, "Bader_charge_e": 0.13}, {"nearest_O_Å": 2.474, "other_H_Å": 0.765, "Bader_charge_e": -0.15}], "atoms_within_3.5_Å_of_the_moving_H_xyz": "H 0.00 0.00 0.00; H -0.72 -0.18 0.19; Zn -0.75 1.94 -0.88; Zn 1.91 0.20 -1.25; O 0.48 1.24 -2.09; O -2.41 -0.39 0.97; O 2.14 -1.52 -0.41; O -0.12 -2.17 1.53; O 0.28 2.68 0.56; Ga 1.68 -2.17 1.20; Ga -1.77 -1.37 2.36; O -2.54 2.23 -0.32; Ga -2.88 1.31 1.29; Ga -0.18 2.58 2.32", "imaginary_wavenumber_cm⁻¹": 162}, "end": {"hydrogen_is": "H₂", "hydrogen": [{"nearest_O_Å": 2.159, "other_H_Å": 0.748, "Bader_charge_e": -0.01}, {"nearest_O_Å": 2.293, "other_H_Å": 0.748, "Bader_charge_e": 0.0}]}, "end_over_the_start_eV": {"r²SCAN": 0.51, "HSE06": 0.48, "DD-PBE0": 0.45, "HISS": 0.41, "HSE06, relaxed": 0.47}, "barrier_eV": {"r²SCAN": 0.73, "HSE06": 0.73, "DD-PBE0": 0.71, "HISS": 0.67, "HSE06, relaxed": 0.7}, "barrier's_range_across_methods": {"eV": 0.06, "percent_of_their_mean": 8}, "zero-point_change_eV": 0.08, "rates": {"100 °C": {"prefactor_THz": 0.85, "log10_of_the_rate_per_second": {"r²SCAN": 2.1, "HSE06": 2.1, "DD-PBE0": 2.3, "HISS": 2.9, "HSE06, relaxed": 2.5}, "range_in_decades": 0.8, "H's_rate_over_D's": 1.1}, "250 °C": {"prefactor_THz": 1.2, "log10_of_the_rate_per_second": {"r²SCAN": 5.0, "HSE06": 5.1, "DD-PBE0": 5.2, "HISS": 5.6, "HSE06, relaxed": 5.3}, "range_in_decades": 0.6, "H's_rate_over_D's": 1.3}, "400 °C": {"prefactor_THz": 1.3, "log10_of_the_rate_per_second": {"r²SCAN": 6.7, "HSE06": 6.7, "DD-PBE0": 6.8, "HISS": 7.1, "HSE06, relaxed": 6.9}, "range_in_decades": 0.4, "H's_rate_over_D's": 1.3}}}], "notes": ["It also shifts to and from a neighbouring place, over less than 0.2 eV and with too low a barrier back to count as a hop."]}], "note_on_the_runs": "A run of rough relaxations has up to four, with the time of all and the steps of the longest.", "run_times": ["rough r²SCAN relaxations of a search, in our DFT code, 45 runs (170 atoms): 108 to 993 s each on 8 vCPUs (AMD EPYC, Intel Xeon).", "rough r²SCAN bands, with their saddles and descents, in our DFT code, 141 runs (170 atoms): 111 to 5,759 s each on 8 vCPUs (AMD EPYC, Intel Xeon).", "rough r²SCAN bands, with their saddles and descents, in our DFT code, 22 runs (170 atoms): 402 to 5,530 s each on 4 vCPUs (AMD EPYC, Intel Xeon).", "rough r²SCAN relaxations of a search, in our DFT code, 9 runs (170 atoms): 133 to 1,565 s each on 4 vCPUs (AMD EPYC, Intel Xeon).", "r²SCAN saddle search and single point, in our DFT code, 4 runs (170 atoms): 357 to 2,237 s each on 8 vCPUs (AMD EPYC, Intel Xeon).", "single points in HSE06, DD-PBE0, HISS, with the search for lower states, in our DFT code, 6 runs (170 atoms): 45 to 72 s each on one H100.", "HSE06 saddle search and single point, in our DFT code, 3 runs (170 atoms): 38 to 39 s each on one H100.", "r²SCAN relaxation and single point, in our DFT code, 3 runs (170 atoms): 306 to 720 s each on 8 vCPUs (AMD EPYC, Intel Xeon).", "HSE06 relaxation and single point, in our DFT code, 3 runs (170 atoms): 25 to 29 s each on one H100.", "the whole cell's rough r²SCAN force constants, by finite differences, in our DFT code, 4 runs (170 atoms): 223 to 249 s each on one H100."]}